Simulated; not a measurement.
{"formula": "RaReO4", "space_group": "I4_1/a", "property": "magnetic ground state among collinear orders", "method": {"name": "r²SCAN", "program": "dft", "known_error": "On insulators without a U in our tests, it told rightly whether a magnet has a net moment or is an antiferromagnet in 124 of 135, missed measured ordered moments by 0.4 μB on average, and gave an order to 9 of 22 that really have none."}, "notes": ["The moments are spins alone, and a site's is that within a sphere whose radius is about 0.4 of its atom's shortest bond. That holds only a third to three quarters of a 4d or 5d ion's spin.", "The values with spin–orbit coupling rest on a further run, with no atom moved and the spins started along c. All the others leave it out.", "Nearly all the compounds of Ra from which the hull is built are copies of like elements' compounds, so a missing competing phase is likelier than usual.", "The magnetic orders were compared without spin–orbit coupling, which is strong on Re, and can change which is lowest."], "caution": "Some of these results are doubtful; see the notes after them.", "values": {"magnetic_order": "antiferromagnetic", "kind_of_order_is_decided_in_this_method": true, "net_moment_μB_per_formula_unit": 0.0, "site_moments_μB": {"Re": [0.31, -0.31], "O": [0.06, -0.06]}, "with_spin_orbit": {"sizes_of_spin_moments_μB": {"Re": 0.3}}, "without_it_on_the_same_k_points": {"sizes_of_spin_moments_μB": {"Re": 0.31}}, "list_of_orders": [{"order": "the ground state's order (spins opposed in 1/4 of the Re–Re pairs at 4.34 Å and half at 5.79 Å)", "energy_meV_per_magnetic_atom": -1.6}, {"order": "spins opposed in 3/4 of the Re–Re pairs at 4.34 Å and half at 5.79 Å", "energy_meV_per_magnetic_atom": -0.2}, {"order": "parallel spins", "energy_meV_per_magnetic_atom": 0}, {"order": "spins opposed in half of the Re–Re pairs at 4.34 Å and all at 5.79 Å", "energy_meV_per_magnetic_atom": 0.1}, {"order": "spins opposed in all of the Re–Re pairs at 4.34 Å and none at 5.79 Å", "energy_meV_per_magnetic_atom": 2.0}]}, "structure": {"origin_choice": 2, "cell": {"a": 5.792, "c": 12.955}, "sites": [["Ra", "4a", 0, 0.25, 0.125], ["Re", "4b", 0, 0.25, 0.625], ["O", "16f", 0.1056, -0.0007, 0.3099]], "relaxed_in": "r²SCAN", "starting_structure": "a guess, made by putting other elements into another crystal's structure, with its cell estimated from like compounds, by learned potentials and a fit to DFT's volumes"}, "ground_state": {"method": "r²SCAN", "program": "dft", "energy_above_hull_meV_per_atom": 0}, "notes_on_the_results": {"notes": ["By their coarse meshes of k-points, the list's energies can be several meV off.", "Spins are opposed in 1/4 of the Re–Re pairs at 4.34 Å and in half at 5.79 Å. The spins form (101) layers 1.3 to 4.0 Å apart, two up and two down.", "This is the lowest state found from seven collinear starts. The list's distances and energies, per Re, are from rougher runs with fewer k-points, on the structure relaxed from parallel spins. With the full k-points, and relaxed only where that promised a gain, this state lies 1.6 meV per Re below parallel spins. Relaxing this order promised next to no gain, so its structure is the one to which the parallel start relaxed. The list leaves out further states, from +1.1 up.", "Without a U, the gap in r²SCAN of a compound with moments on an open d shell can be several times too narrow."]}}